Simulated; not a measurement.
{"formula": "YNiGa2", "space_group": "Cmmm", "property": "Bader charges", "method": {"name": "r²SCAN, with Bader's analysis of the density", "program": "our DFT code", "known_error": "In our tests on over 100 crystals, our DFT code's and VASP's mean charges of an element differed by 0.01 e in the median, and by about 0.3 e at most, in perchlorates, where our DFT code's match a calculation with all the electrons."}, "notes": ["Sites are numbered by element in the order of the structure's list, and are given only where an element's atoms differ by 0.05 e or more.", "A Bader charge is not an oxidation state: in a salt it's usually smaller, and in an alloy it also counts how the atoms share the space.", "Our own script averages the atoms' charges, and gives any maximum of the density on a bond between two like atoms of a non-metal or metalloid to those atoms.", "Electrons between the atoms, as in an electride, count as an atom's unless the density has a maximum there."], "structure": {"cell": {"a": 4.084, "b": 17.261, "c": 4.043}, "sites": [["Y", "4i", 0, 0.3571, 0], ["Ni", "4j", 0, 0.0743, 0.5], ["Ga", "2a", 0, 0, 0], ["Ga", "2c", 0.5, 0, 0.5], ["Ga", "4j", 0, 0.2095, 0.5]], "relaxed_in": "r²SCAN", "starting_structure": "a guess, made by putting other elements into another crystal's structure, and relaxing or resizing it with learned potentials"}, "values": {"mean_charges_e": {"Y": 1.72, "Ni": -0.79, "Ga": -0.46}, "charges_of_unlike_sites_e": {"Ga1": -0.14, "Ga2": -0.17, "Ga3": -0.77}, "mean_basin_volumes_Å3": {"Y": 16.0, "Ni": 16.1, "Ga": 19.6}}, "ground_state": {"method": "r²SCAN", "program": "our DFT code", "energy_above_hull_meV_per_atom": 0, "magnetic_order": "none"}, "run_times": {"this_property": ["Our DFT code, r²SCAN single point with Bader charges (8 atoms, 576 k-points): 41 s on 4 vCPUs (AMD EPYC)."]}}